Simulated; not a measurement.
{"formula": "Ba3NiZn3", "space_group": "C2/m", "property": "Bader charges", "method": {"name": "r²SCAN, with Bader's analysis of the density", "program": "our DFT code", "known_error": "In our tests on over 100 crystals, our DFT code's and VASP's mean charges of an element differed by 0.01 e in the median, and by about 0.3 e at most, in perchlorates, where our DFT code's match a calculation with all the electrons."}, "notes": ["Sites are numbered by element in the order of the structure's list, and are given only where an element's atoms differ by 0.05 e or more.", "A Bader charge is not an oxidation state: in a salt it's usually smaller, and in an alloy it also counts how the atoms share the space.", "Our own script averages the atoms' charges, and gives any maximum of the density on a bond between two like atoms of a non-metal or metalloid to those atoms.", "Electrons between the atoms, as in an electride, count as an atom's unless the density has a maximum there."], "structure": {"cell": {"a": 12.285, "b": 4.354, "c": 16.489, "beta": 107.88}, "sites": [["Ba", "4i", 0.0188, 0, 0.3952], ["Ba", "4i", 0.1013, 0, 0.9191], ["Ba", "4i", 0.2509, 0, 0.2467], ["Ni", "4i", 0.2846, 0, 0.6106], ["Zn", "4i", 0.2949, 0, 0.4622], ["Zn", "4i", 0.3974, 0, 0.9147], ["Zn", "4i", 0.4431, 0, 0.7519]], "relaxed_in": "r²SCAN", "starting_structure": "a guess, made by putting other elements into a known structure and scaling its cell"}, "values": {"mean_charges_e": {"Ba": 1.02, "Ni": -0.79, "Zn": -0.76}, "charges_of_unlike_sites_e": {"Ba1": 1.06, "Ba2": 1.0, "Ba3": 1.01, "Zn1": -0.39, "Zn2": -1.01, "Zn3": -0.88}, "mean_basin_volumes_Å3": {"Ba": 32.4, "Ni": 22.1, "Zn": 30.2}}, "ground_state": {"method": "r²SCAN", "program": "our DFT code", "energy_above_hull_meV_per_atom": 67, "magnetic_order": "none"}, "run_times": {"this_property": ["Our DFT code, r²SCAN single point with Bader charges (14 atoms, 225 k-points): 24 s on 16 vCPUs (AMD EPYC)."]}}